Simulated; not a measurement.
{"formula": "V3MoRu", "space_group": "C2/m", "property": "orbital make-up of the electronic states", "method": {"name": "r²SCAN, with Löwdin's projections of the states", "program": "our DFT code", "known_error": "In our tests on 61 crystals, our DFT code and VASP agreed within 0.05 eV on a centre and 1 point on a share nine times in ten, but another choice of orbitals often changes a share by 10 to 60% of itself, and typically moves a centre by 0.1 eV, or by 0.3 for an early metal's d and 0.7 for a metal's p."}, "notes": ["Our DFT code projects the states on free atoms' orbitals, made orthogonal by Löwdin's method, and our own script averages over energy, so counts and shares are approximate.", "A shell's centre is the mean energy of the middle 80% of its filled states, over all its element's atoms, and its marks are the means around their 10% and 90% points. Its count includes its share of the bonds, so a formally empty shell has one too.", "Energies are from the Fermi level, and states are counted down to −12 eV, or −17 for V 3d and Mo 4d. A shell may have gaps between its marks, so its centre is a mean and needn't be a level. Weight in a distant band can pull a mark far out, and the centre too.", "Densities of states are of both spins, and are converged to about 5%, except beside narrow peaks and in dips. Those at the Fermi level are averaged over about 0.1 eV, so beside a steep edge they take in its tail.", "The rest of the states lies in shells that aren't named, such as most elements' outer s, or in no orbital, as between the atoms. Most metals' empty p shells aren't projected on, so their neighbours' counts and shares take in part of that weight."], "structure": {"cell": {"a": 12.459, "b": 4.252, "c": 5.204, "beta": 97.96}, "sites": [["V", "4i", 0.0021, 0, 0.2484], ["V", "4i", 0.1985, 0, 0.6503], ["V", "4i", 0.3997, 0, 0.0497], ["Mo", "4i", 0.3992, 0, 0.5509], ["Ru", "4i", 0.1997, 0, 0.1444]], "relaxed_in": "r²SCAN", "starting_structure": "a guess, made by putting other elements into another crystal's structure, and relaxing or resizing it with learned potentials"}, "values": {"filled_shells": {"V 3d": {"electrons_per_atom": 3.9, "centre_eV": -2.01, "lower_mark_eV": -4.1, "upper_mark_eV": -0.6}, "Mo 4d": {"electrons_per_atom": 5.4, "centre_eV": -2.55, "lower_mark_eV": -4.4, "upper_mark_eV": -1.0}, "Ru 4d": {"electrons_per_atom": 7.3, "centre_eV": -3.29, "lower_mark_eV": -4.7, "upper_mark_eV": -1.5}}, "states_at_the_fermi_level_per_eV_per_atom": 0.55, "mean_states_per_eV_per_atom_in_ranges_from_the_fermi_level": {"−1.5 to 0 eV": 1.02, "−0.3 to 0 eV": 0.53, "0 to 0.3 eV": 0.55, "0 to 1.5 eV": 1.14}, "shares_at_the_fermi_level_percent": {"V 3d": 66, "Mo 4d": 10, "Ru 4d": 9, "the rest": 15}, "states_at_the_fermi_level_per_eV_per_atom_of_its_element": {"V 3d": 0.6, "Mo 4d": 0.27, "Ru 4d": 0.25}}, "ground_state": {"method": "r²SCAN", "program": "our DFT code", "energy_above_hull_meV_per_atom": 0, "magnetic_order": "none"}, "notes_on_the_results": {"notes": ["Within 1.5 eV of the Fermi level the density of states, per eV and atom and averaged over about 0.1 eV, is highest (1.60) at +1.35 eV. Within 1.5 eV of the Fermi level it is lowest (0.53) at −0.20 eV."]}, "run_times": {"this_property": ["Our DFT code, r²SCAN single point with density of states (10 atoms, 567 k-points, 3,328-point k-mesh for the density of states): 58 s on 16 vCPUs (AMD EPYC)."]}}